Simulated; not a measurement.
{"material": "amorphous Si₅₉La₄₁ oxynitride with 23% N", "family": "silicate, aluminate and oxynitride glasses", "design": {"Al": 0, "Mg": 0, "Sr": 0, "La": 41, "Y": 0, "Sc": 0, "Ta": 0, "Ti": 0, "nitrogen": 23}, "nominal_atomic_percent": {"Si": 22.61, "La": 15.71, "O": 47.5, "N": 14.19}, "method": "One small cell of this glass, which a learned potential quenched from the melt. r²SCAN in the DFT code relaxed the atoms without spin, in a cell whose volume the potential had set, and HSE06 was run on the result. A gap lies between a cell's highest filled and lowest empty levels at Γ, so tail and defect states count. The formation energy is from the elements' crystals and O₂ and N₂ molecules, with no correction. The quench is many orders of magnitude faster than any real melt's, and the glass has no hydrogen or pores, so a deposited film may be denser or lighter. This composition may crystallise, unmix or lose nitrogen when it is really melted.", "check_against_measurements": "None of these values has been checked against measurements.", "atoms_in_the_cell": {"La": 12, "N": 12, "O": 38, "Si": 19}, "shows_crystalline_order": false, "formation_energy_ev_per_atom": -2.754, "r2scan_gap_ev": 3.613, "hse06_gap_ev": 4.7, "relaxation": {"converged": true, "steps": 7, "energy_change_ev": -0.135, "largest_force_left_ev_per_angstrom": 0.044}, "structure_from_the_learned_potential": {"cubic_cell_side_angstrom": 10.488, "positions_angstrom": {"La": [[4.653, 3.919, 10.291], [6.896, 7.454, 6.186], [4.392, 8.25, 8.589], [2.962, 5.259, 7.125], [0.283, 2.396, 9.301], [7.833, 4.672, 1.94], [0.657, 9.316, 0.408], [1.339, 6.513, 3.11], [0.634, 8.819, 6.168], [3.918, 10.049, 2.709], [7.237, 10.474, 4.28], [9.821, 5.039, 6.018]], "N": [[5.288, 4.067, 2.737], [9.969, 6.967, 4.684], [6.546, 1.906, 7.145], [9.073, 6.054, 9.243], [5.952, 9.36, 1.377], [3.624, 6.175, 9.368], [4.24, 1.174, 7.289], [7.655, 8.13, 3.359], [4.697, 1.263, 0.662], [4.332, 7.106, 6.481], [8.871, 3.403, 7.983], [8.458, 1.597, 2.92]], "O": [[4.781, 3.336, 5.406], [8.717, 0.762, 8.095], [7.683, 7.14, 0.801], [5.223, 1.352, 3.719], [7.382, 1.092, 0.481], [8.837, 4.034, 4.072], [3.347, 5.582, 1.479], [2.777, 8.057, 0.943], [6.883, 4.537, 9.734], [4.576, 3.793, 7.928], [6.658, 7.449, 8.74], [5.733, 6.621, 2.115], [2.978, 2.72, 3.634], [2.559, 2.642, 10.245], [0.88, 4.559, 8.555], [1.567, 4.502, 5.153], [8.714, 1.866, 5.615], [6.164, 9.674, 6.714], [0.396, 2.308, 4.208], [7.586, 5.422, 7.071], [2.69, 9.522, 7.132], [8.636, 8.885, 9.686], [2.479, 8.262, 4.497], [9.978, 0.818, 0.592], [5.911, 10.363, 9.178], [10.287, 8.132, 2.28], [9.551, 9.645, 4.42], [2.217, 0.418, 1.359], [0.235, 9.671, 8.543], [3.848, 6.217, 3.955], [0.768, 6.83, 7.619], [2.8, 0.161, 9.385], [1.494, 1.54, 7.477], [1.033, 4.331, 2.629], [5.063, 8.64, 4.292], [1.078, 6.484, 10.402], [8.984, 3.183, 0.771], [8.759, 8.778, 7.04]], "Si": [[7.984, 4.769, 8.549], [0.309, 6.019, 8.978], [9.336, 8.205, 3.646], [4.623, 2.873, 3.802], [8.226, 2.076, 7.203], [8.724, 1.624, 1.249], [3.948, 7.64, 4.935], [4.586, 5.595, 2.637], [9.251, 2.441, 4.121], [2.711, 0.541, 7.733], [1.528, 3.446, 3.868], [9.127, 9.674, 8.316], [5.777, 0.44, 7.624], [3.097, 1.173, 0.199], [5.016, 2.656, 6.874], [2.755, 6.588, 0.226], [7.967, 7.362, 9.679], [6.011, 0.249, 0.349], [6.745, 7.967, 1.939]]}}, "structure_relaxed_by_dft": {"cubic_cell_side_angstrom": 10.488, "positions_angstrom": {"La": [[4.627, 3.929, 10.256], [6.921, 7.446, 6.228], [4.379, 8.296, 8.561], [2.965, 5.259, 7.078], [0.293, 2.38, 9.304], [7.816, 4.659, 1.953], [0.647, 9.31, 0.425], [1.336, 6.496, 3.128], [0.623, 8.832, 6.171], [3.911, 10.067, 2.668], [7.194, 10.427, 4.264], [9.842, 5.034, 6.029]], "N": [[5.268, 4.074, 2.752], [9.958, 6.94, 4.689], [6.546, 1.934, 7.169], [9.081, 6.063, 9.188], [5.987, 9.353, 1.373], [3.606, 6.187, 9.341], [4.256, 1.173, 7.335], [7.645, 8.074, 3.349], [4.677, 1.209, 0.687], [4.363, 7.125, 6.456], [8.881, 3.405, 7.977], [8.46, 1.564, 2.941]], "O": [[4.756, 3.322, 5.416], [8.691, 0.743, 8.09], [7.716, 7.114, 0.797], [5.225, 1.361, 3.72], [7.366, 1.13, 0.504], [8.813, 4.012, 4.075], [3.35, 5.574, 1.447], [2.801, 8.067, 0.949], [6.893, 4.527, 9.747], [4.569, 3.807, 7.915], [6.675, 7.456, 8.756], [5.717, 6.614, 2.07], [2.969, 2.711, 3.635], [2.582, 2.625, 10.24], [0.89, 4.563, 8.568], [1.59, 4.558, 5.099], [8.709, 1.846, 5.627], [6.172, 9.701, 6.695], [0.39, 2.342, 4.258], [7.539, 5.401, 7.076], [2.684, 9.549, 7.11], [8.67, 8.88, 9.721], [2.454, 8.245, 4.527], [9.953, 0.819, 0.586], [5.938, 10.36, 9.183], [10.276, 8.135, 2.298], [9.493, 9.595, 4.449], [2.188, 0.421, 1.342], [0.244, 9.747, 8.561], [3.857, 6.254, 3.926], [0.802, 6.836, 7.61], [2.797, 0.132, 9.381], [1.537, 1.596, 7.48], [1.046, 4.314, 2.591], [5.054, 8.668, 4.262], [1.08, 6.539, 10.387], [8.988, 3.186, 0.812], [8.787, 8.74, 7.089]], "Si": [[7.98, 4.757, 8.549], [0.329, 6.028, 8.967], [9.319, 8.169, 3.654], [4.612, 2.864, 3.811], [8.225, 2.072, 7.211], [8.724, 1.623, 1.27], [3.95, 7.676, 4.92], [4.572, 5.605, 2.619], [9.243, 2.425, 4.14], [2.714, 0.551, 7.737], [1.524, 3.453, 3.851], [9.14, 9.672, 8.344], [5.8, 0.453, 7.638], [3.089, 1.15, 0.186], [5.007, 2.649, 6.885], [2.766, 6.612, 0.214], [7.99, 7.364, 9.677], [6.022, 0.247, 0.35], [6.752, 7.94, 1.918]]}}, "run_times": ["a learned potential's quench at 7 K/ps in LAMMPS, 4 melts to a run, 4 runs (399 to 402 atoms): 4,103 to 4,413 s each on 4 vCPUs (AMD EPYC).", "a learned potential's quench of 6 small cells in LAMMPS (81 atoms): 210 s on 4 vCPUs (AMD EPYC).", "r²SCAN relaxation, 6 runs (78 to 81 atoms): 58 to 83 s each on 16 vCPUs (Intel Xeon).", "r²SCAN single point, 6 runs (78 to 81 atoms): 7 to 13 s each on 16 vCPUs (Intel Xeon).", "HSE06 single point, 6 runs (78 to 81 atoms): 17 to 31 s each on 16 vCPUs (Intel Xeon)."]}